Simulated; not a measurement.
{"reaction": "Rh(Me-amd)(CO)2 + OH → Rh(CH3NC(CH2)NCH3)(CO)2 + H2O", "what": "Abstraction in the gas: OH takes H from C.", "abbreviations": {"Me-amd": "N,N'-dimethylacetamidinate, C4H9N2"}, "about": "One reaction of two uncharged molecules in the gas. The first is a precursor for atomic layer or chemical vapour deposition, a fragment of one or the product of its earlier exchanges, and the other a co-reactant, etchant, by-product or radical that it may meet. Such reactions run where doses overlap, and are only analogues of those on a surface. The reaction was listed by rule, so the same pair may react faster in another way, and its molecules may never have been made. Each is taken as a monomer, though some, such as BH3 and many of Al's, dimerise. Formulas show which atoms are joined, and no multiple bonds.", "method": {"program": "PySCF 2.15.1, in Gaussian basis sets with density fitting. Elements beyond Kr have scalar-relativistic core potentials, and lighter ones no relativity.", "search": "The learned potential OrbMol-v2 searched each molecule's shapes, conformers and spins. It sought the path from random guesses with the bonds half made, and by drawing the free molecules together, and followed each saddle down on both sides. Isomers of one complex are taken to interconvert freely.", "structures": "The lowest few forms of each molecule and the lowest path's saddles were relaxed in ωB97X-D3(BJ), in def2-TZVP with def2-SVP on C and H. So were that path's intermediates, and the reactants' complex and the deepest one where the potential binds them by over 34 kJ/mol, in one whole spin. That functional also gave the harmonic vibrations (by finite differences), the dipoles, the Mayer bond orders and the Hirshfeld charges, whose free atoms are spherical, spin-restricted Hartree–Fock ones.", "energies": "Single points on those structures in def2-TZVPD, with no counterpoise correction. ωB97M-V is the main method, and each molecule has the spin that is lowest in it. Open shells are unrestricted, and so is a singlet saddle, pair's complex or molecule with a partly filled d shell, where ωB97X-D3(BJ) finds that lower. Those states were tested for stability only in that functional, from which the others start. The d⁰ molecules of Cr, Ru and Os were tested too, unless a doubt says otherwise, but are taken as open shells only where all four functionals prefer that by 8 kJ/mol or more, since exact exchange favours it. Other singlet molecules are restricted and untested. r²SCAN has no exact exchange, and usually puts barriers too low. Spin–orbit coupling is left out, but for the levels of free O, OH and halogen atoms, which are from separate first-order PBE0 runs in our DFT code.", "thermal_terms": "Ideal gases at 1 bar, of rigid rotors with unscaled harmonic vibrations, each in one conformer. The entropy of modes under about 100 cm⁻¹ is damped by Grimme's formula. All the methods share these terms.", "rates": "Transition-state theory from the free reactants over each saddle, with Eckart's tunnelling. That is in series with their meeting, as hard spheres 5 Å across, and with the products' parting, by detailed balance with such a meeting (or for a single product, with its falling apart at kT/h). They're forward rates, in the limit of high pressure, with any complex in a steady state. An error of 10 kJ/mol changes one eightfold at 300 °C. The shared entropies' error can be tenfold too, and isn't in the spread."}, "known_errors": ["Against measurements on small molecules, ωB97M-V missed three of our five marks. Its reaction enthalpies are off by 7 kJ/mol on average (8%) in 27 cases with no transition metal, which passed, and by 20 (24%) in 14 with one, which missed. Its 16 rates of abstraction are off threefold on average, which passed. Its 12 other rates are off twentyfold, and their changes between like cases by 106%, which missed. The worst are its only two of transition metals: Ti(NMe2)4 with NH3 is ten million times too slow, for no known reason, and Fe(CO)4 with H2, which changes spin, 20,000 times too fast. Its 20 activation energies are off by 7 kJ/mol (42%), which missed. In that order CCSD(T), which lacks that Ti case, is off by 6%, 16%, elevenfold, eightfold and 21%. Four more cases have no calculated rate. Nearly all the rates are of silanes and germanes, and none is of Mo, W, Ru, Rh or Ir, nor of an exchange between centres, a silylation, an addition to an oxo or a transfer of O.", "In 47 random cases with a rate, most of them small, a separate search from other random starts gave one over ten times higher in 1 (2%), by 300,000 times, and over ten times lower in 2.", "DFT refines only the potential's lowest saddle for a stage, unless that fails. "], "molecules": {"Rh(Me-amd)(CO)2": {"spin": "singlet", "reacting_bonds": ["C–H 1.10 Å, order 0.94"], "charges_e": ["Rh +0.22", "C -0.10"], "dipole_D": 3.68, "symmetry_number": 1}, "OH": {"spin": "doublet", "dipole_D": 1.75, "symmetry_number": 1}, "Rh(CH3NC(CH2)NCH3)(CO)2": {"spin": "doublet", "charges_e": ["Rh +0.22"], "dipole_D": 3.53, "symmetry_number": 1}, "H2O": {"spin": "singlet", "reacting_bonds": ["O–H 0.96 Å, order 1.00"], "dipole_D": 2.05, "symmetry_number": 2}}, "reaction_enthalpy_at_298_K_kJ_mol": {"ωB97M-V": -85.2, "PW6B95-D3(BJ)": -90.0, "PBE0-D3(BJ)": -90.5, "r²SCAN-D4": -100.6, "range": "15.4 kJ/mol, 17% of their mean size", "signs": "agree"}, "of_which_zero_point_kJ_mol": -2.2, "reaction_entropy_at_298_K_J_mol_K": 3.2, "ωB97M-V_reaction_free_energy_at_1_bar_kJ_mol": {"100 °C": -86.7, "200 °C": -87.7, "300 °C": -88.7, "400 °C": -89.9}, "paths": [{"whole_spin": "doublet", "tries": 224, "path": "The lowest found. A lower one may exist.", "stages": [{"saddle_between": "the reactants' complex and the products' complex, by descents on the potential, whose saddle is like this one", "imaginary_mode_cm-1": "1346i", "enthalpy_over_the_free_reactants_at_298_K_kJ_mol": {"ωB97M-V": -34.7, "PW6B95-D3(BJ)": -28.7, "PBE0-D3(BJ)": -30.9, "r²SCAN-D4": -54.0, "range": "25.3 kJ/mol, 68% of their mean size", "signs": "agree"}, "of_which_zero_point_kJ_mol": 2.2, "entropy_at_298_K_J_mol_K": -178.4, "parting": ["C–H 1.46 Å, order 0.51"], "forming": ["O–H 1.23 Å, order 0.46"], "other_bonds_between_the_two": ["Rh–O 2.27 Å, order 0.47"], "charge_on_the_first_reactants_atoms_e": 0.19, "spin_on_them": 0.84, "structure_Å": "Rh 0.00 0.00 0.00; C 2.32 0.11 2.05; H 3.11 -0.31 1.40; H 2.81 0.78 2.78; H 1.85 -0.72 2.61; N 1.39 0.86 1.23; C 0.30 1.42 1.83; C -0.08 1.18 3.18; H 0.72 1.00 3.90; H -0.59 -0.08 2.66; H -0.91 1.77 3.58; N -0.57 1.77 0.84; C -1.94 2.09 1.20; H -2.45 1.27 1.74; H -1.96 2.99 1.84; H -2.50 2.32 0.29; C -1.56 -0.34 -1.10; O -2.51 -0.51 -1.70; C 1.02 -1.51 -0.64; O 1.65 -2.39 -0.99; O -0.93 -0.94 1.84; H -0.57 -1.79 2.11"}], "lowest_complexes_found": [{"what": "the reactants' complex", "enthalpy_over_the_free_reactants_at_298_K_kJ_mol": {"ωB97M-V": -112.4, "PW6B95-D3(BJ)": -106.0, "PBE0-D3(BJ)": -103.2, "r²SCAN-D4": -125.4, "range": "22.2 kJ/mol, 20% of their mean size", "signs": "agree"}, "entropy_at_298_K_J_mol_K": -145.3, "parting": ["C–H 1.10 Å, order 0.93"], "forming": ["O–H 2.97 Å, order 0.00"], "other_bonds_between_the_two": ["Rh–O 2.13 Å, order 0.82"], "charge_on_the_first_reactants_atoms_e": 0.34, "spin_on_them": 0.73}]}], "rates": {"°C": [100, 200, 300, 400], "log10_rate_constant_cm3_per_molecule_and_s": {"ωB97M-V": [-10.8, -11.5, -12.0, -12.2], "PW6B95-D3(BJ)": [-11.6, -12.2, -12.5, -12.7], "PBE0-D3(BJ)": [-11.3, -11.9, -12.3, -12.5], "r²SCAN-D4": [-9.3, -9.6, -10.2, -10.7], "range": [2.3, 2.6, 2.3, 2.0]}, "ωB97M-V_log10_chance_per_collision": [-1.5, -2.3, -2.8, -3.1], "ωB97M-V_limited_at_300_°C_by": "a saddle", "ωB97M-V_tunnelling_factor_at_the_highest_saddle": [1.0, 1.0, 1.0, 1.0]}, "doubts": ["Some of these results are doubtful; see the notes after them."], "notes_on_the_results": {"doubts": ["Its highest saddle lies below the free reactants in electronic energy, where transition-state theory overstates the rate. No barrier was sought on the way into the complex before it."]}, "run_times": ["search over shapes, conformers and spins, with the learned potential OrbMol-v2, 4 runs (2 to 20 atoms): 9 to 133 s each on 4 vCPUs (AMD EPYC, Intel Xeon).", "ωB97X-D3(BJ) relaxations and vibrations, and single points in four functionals, in PySCF (20 atoms): 1,319 s on 16 vCPUs (AMD EPYC).", "ωB97X-D3(BJ) relaxations and vibrations, and single points in four functionals, in PySCF, 2 runs (2 to 3 atoms): 7 to 18 s each on 4 vCPUs (AMD EPYC).", "ωB97X-D3(BJ) relaxations and vibrations, and single points in four functionals, in PySCF (19 atoms): 3,974 s on 8 vCPUs (AMD EPYC).", "search for a reaction's path, with the learned potential OrbMol-v2, 2 runs (22 atoms): 814 to 981 s each on 16 vCPUs (AMD EPYC).", "ωB97X-D3(BJ) saddle search and vibrations, and single points in four functionals, in PySCF (22 atoms): 3,246 s on 16 vCPUs (AMD EPYC).", "ωB97X-D3(BJ) relaxation of a complex, its vibrations, and single points in four functionals, in PySCF (22 atoms): 4,985 s on 16 vCPUs (AMD EPYC)."]}